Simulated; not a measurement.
{"material": "Pm-3m ZrRh₃(100) on Pnma Sr₂Si(001)", "family": "metals on semiconductors and insulators", "design": {"substrate": "Sr2Si", "film": "ZrRh3", "fit": 1}, "method": "One abrupt interface between two stoichiometric slabs in vacuum, at 0 K, with the film strained to the substrate. Indices are on the axes of each space group's standard setting. Each crystal was relaxed beforehand in r²SCAN+rVV10 in VASP. The learned potential PET-MAD ranked its faces and endings, and with D3 chose the arrangement, and but for magnetic metals and some other magnets set the film's thinning and inner displacements and each slab's far face, which DFT holds as they are. r²SCAN+rVV10 in our DFT code (PAW, 480 eV, dipole correction) relaxed up to 6 Å on each side of the interface, and the same atoms of each slab alone, for up to three pairs of endings. The values are those of the pair with the highest work of separation less the cost of its two cuts, which is the potential's less what the bare slabs gain in DFT. Band edges are those of the unstrained bulk crystals in HSE06, plus any spin–orbit shift from r²SCAN in VASP, lined up by the atoms' potentials in each slab's middle, and followed to the interface along any field there.", "check_against_measurements": {"summary": "The barriers were compared with published measurements on 249 pairs, whatever face was measured and with a pair's two barriers related by its measured gap, and were 0.45 eV off for electrons and 0.53 for holes (root mean square), with the largest misses on wide gaps. Their differences between two substrates under one metal beat predicting none, though for electrons only narrowly without the gaps of over 5 eV, but those between two metals on one substrate didn't: they were 0.44 eV off against 0.38, though 70% of those measured at 0.2 eV or more had the right sign. The works were compared with those of 62 pairs, mostly from liquid drops on ceramics or glass and then raised by 28% (the median by which the solid metals' calculated surface energies exceed their liquids' measured surface tensions), and were 0.76 J/m² too high on average, most of all on nitrides, SiC and diamond, and their differences were worse than predicting none (1.04 against 0.54 J/m²). The dipole is unchecked. Where two metals' barriers were calculated to differ by 0.65 eV or more, the measured difference was typically a third of that, so a ranking of metals is the calculation's, and may not hold in real contacts. The 25 electron barriers that were calculated at 0.6 eV or less, with 1.5 eV or more for holes, were 0.5 eV too low on average. About a fifth of the library was added after this comparison: most of its magnets, ordered alloys and semimetals, every crystal of over 24 atoms, and those with Pr, Nd or a noble gas. Eleven electron barriers with those metals, seven of them Cr's, were then 0.77 eV off, or 0.43 without Cr on BN, which was 2.2 eV too low. Three more were stopped unfinished.", "properties": {"electron barrier": {"bar": "missed, with an error in a change of substrate of 0.63 eV, against a bar of 0.40 and 1.31 for predicting no change", "least_change_taken_as_resolved": "0.65 eV"}, "hole barrier": {"bar": "missed, with an error in a change of substrate of 0.80 eV, against a bar of 0.40 and 1.71 for predicting no change", "least_change_taken_as_resolved": "0.8 eV"}}, "failed": {"a barrier's change between two metals on one substrate": "an error of 0.44 eV, against a bar of 0.40 and 0.38 for predicting no change", "work of separation": "an error in a change of 1.04 J/m², against a bar of 0.45 and 0.54 for predicting no change"}}, "known_limit": "Against measurements of liquid metals on crystals with a gap, this method's works of separation did worse than predicting no change. They are those of ideal, clean faces, and can be many times the measured ones, above all on diamond, SiC and nitrides.", "warnings": ["Nothing tests how far the two crystals would react in time, or whether this interface could be grown. Other faces, endings or oxygen contents can give very different values."], "caution": "Some of these results are doubtful; see the notes after them.", "substrate": {"formula": "Sr2Si", "space_group": "Pnma", "lattice_lengths_A": [8.091, 5.12, 9.56], "face": "(001)", "cells_in_the_ending": 1, "outer_planes_before_relaxing": "Sr, SrSi at 0.8 Å, SrSi at 2.5 Å", "on_the_relaxed_bare_face": "each element's outermost atom lies at a depth of 0.0 Å for Sr and 0.8 Å for Si", "hse06_gap_eV": 0.79, "r2scan_rvv10_gap_without_spin_orbit_coupling_eV": 0.59, "spin_orbit_coupling_included": true, "bare_ionisation_energy_eV": 2.73, "bare_electron_affinity_eV": 1.93}, "film": {"formula": "ZrRh3", "space_group": "Pm-3m", "lattice_lengths_A": [3.922, 3.922, 3.922], "face": "(100)", "cells_in_the_ending": 1, "outer_planes_before_relaxing": "Rh₂, ZrRh at 2.0 Å", "on_the_relaxed_bare_face": "each element's outermost atom lies at a depth of 0.0 Å for Rh and 1.8 Å for Zr", "note": "The lattice lengths are the unstrained crystal's, and the bare levels the strained film's.", "bare_work_function_eV": 4.8}, "fit": "8 cells of ZrRh₃(100) on 3 of Sr₂Si(001), with [010] along [100], in 124.3 Å² and 186 atoms; the film is strained by +3.1% and −2.1% in the plane and −0.2% along its normal", "values": {"electron_barrier_eV": 0.38, "hole_barrier_eV": 0.41, "work_of_separation_J_per_m2": 2.8, "shortest_distance_across_A": 2.29, "interface_dipole_eV": 2.48}, "standard_errors": {}, "definitions": {"electron_barrier_eV": "The substrate's conduction edge less the Fermi level.", "hole_barrier_eV": "The Fermi level less the substrate's valence edge.", "work_of_separation_J_per_m2": "The energy to part the interface into two relaxed slabs, with the film still strained.", "shortest_distance_across_A": "The shortest distance between an atom of the substrate and one of the film.", "interface_dipole_eV": "How far joining raises the film's levels against the substrate's, from where a common vacuum level puts them."}, "search": ["the learned potential PET-MAD, with D3's dispersion, relaxed 32 placings of 2 pairs of endings, and has a work of separation of 2.94 J/m² for this one", "Sr₂Si ends, before relaxing and in one cell of its face, in Sr, SrSi at 0.8 Å, SrSi at 2.5 Å", "ZrRh₃ ends, before relaxing and in one cell of its face, in Rh₂, ZrRh at 2.0 Å"], "other_endings": ["in the same DFT with ZrRh₃ ending in ZrRh, Rh₂ at 2.0 Å, which ranks 0.88 J/m² behind: electron barrier 0.29 eV, hole barrier 0.50 eV, dipole +2.32 eV and work of separation 1.93 J/m², with a bare work function of 4.55 eV for ZrRh₃ and Rh–Si nearest across (its joined cell's furthest atom, of Sr, moved 1.36 Å; less sure, for a rearranged joined cell)"], "bonding": "shortest distance across 2.29 Å (Rh–Si, the film's atom first); contacts within 1.17 times their covalent radii and 0.7 Å of both atoms' shortest: Rh–Si 9.7 per nm² at 2.29–2.48 Å, Rh–Sr 12.9 per nm² at 2.72–3.40 Å", "structure": {"cell_A": [[0.0, 8.091, 0.0], [-15.361, 0.0, 0.0], [0.0, 0.0, 48.0]], "symbols": "Sr Si Sr Sr Si Sr Sr Si Sr Sr Si Sr Sr Si Sr Sr Si Sr Sr Si Sr Sr Si Sr Sr Si Sr Sr Si Sr Sr Si Sr Sr Si Sr Sr Si Sr Sr Si Sr Sr Si Sr Sr Si Sr Sr Si Sr Sr Si Sr Sr Si Sr Sr Si Sr Sr Si Sr Sr Si Sr Sr Si Sr Sr Si Sr Sr Si Sr Sr Si Sr Sr Si Sr Sr Si Sr Sr Si Sr Sr Si Sr Zr Rh Rh Rh Zr Rh Rh Rh Zr Rh Rh Rh Zr Rh Rh Rh Zr Rh Rh Rh Zr Rh Rh Rh Zr Rh Rh Rh Zr Rh Rh Rh Zr Rh Rh Rh Zr Rh Rh Rh Zr Rh Rh Rh Zr Rh Rh Rh Zr Rh Rh Rh Zr Rh Rh Rh Zr Rh Rh Rh Zr Rh Rh Rh Zr Rh Rh Rh Zr Rh Rh Rh Zr Rh Rh Rh Zr Rh Rh Rh Zr Rh Rh Rh Zr Rh Rh Rh Zr Rh Rh Rh Zr Rh Rh Rh", "substrate_atoms": 90, "positions_from_the_learned_potential_A": [[-6.4, 3.73, 7.1], [-8.96, 2.08, 7.88], [-8.97, 7.06, 7.73], [-6.4, 1.16, 9.46], [-6.41, 6.07, 9.52], [-8.96, 4.01, 10.31], [-8.96, 8.0, 11.76], [-6.4, 2.05, 12.47], [-6.4, 5.27, 12.71], [-8.96, 2.82, 14.19], [-8.96, 6.04, 14.43], [-6.4, 0.15, 15.13], [-6.4, 4.2, 16.55], [-8.96, 1.99, 17.25], [-8.96, 6.86, 17.49], [-6.4, 1.23, 18.97], [-6.4, 6.1, 19.21], [-8.96, 3.89, 19.91], [-8.96, 7.94, 21.33], [-6.4, 2.05, 22.03], [-6.4, 5.27, 22.27], [-8.96, 2.82, 23.75], [-8.96, 6.04, 23.99], [-6.39, 0.16, 24.87], [-6.4, 4.36, 26.05], [-9.02, 1.95, 26.73], [-8.64, 7.3, 28.54], [-6.42, 1.87, 28.68], [-6.41, 4.79, 29.86], [-9.71, 4.11, 29.05], [-1.28, 3.73, 7.1], [-3.84, 2.08, 7.88], [-3.85, 7.06, 7.73], [-1.28, 1.16, 9.46], [-1.29, 6.07, 9.52], [-3.84, 4.01, 10.31], [-3.84, 8.0, 11.76], [-1.28, 2.05, 12.47], [-1.28, 5.27, 12.71], [-3.84, 2.82, 14.19], [-3.84, 6.04, 14.43], [-1.28, 0.15, 15.13], [-1.28, 4.2, 16.55], [-3.84, 1.99, 17.25], [-3.84, 6.86, 17.49], [-1.28, 1.23, 18.97], [-1.28, 6.1, 19.21], [-3.84, 3.89, 19.91], [-3.84, 7.94, 21.33], [-1.28, 2.05, 22.03], [-1.28, 5.27, 22.27], [-3.84, 2.82, 23.75], [-3.84, 6.04, 23.99], [-1.52, 0.14, 24.79], [-1.31, 4.22, 25.81], [-3.8, 1.95, 26.73], [-4.18, 7.29, 28.56], [-1.16, 1.32, 28.63], [-0.81, 6.52, 29.94], [-3.1, 4.11, 29.05], [-11.52, 3.73, 7.1], [-14.08, 2.08, 7.88], [-14.09, 7.06, 7.73], [-11.52, 1.16, 9.46], [-11.53, 6.07, 9.52], [-14.08, 4.01, 10.31], [-14.08, 8.0, 11.76], [-11.52, 2.05, 12.47], [-11.52, 5.27, 12.71], [-14.08, 2.82, 14.19], [-14.08, 6.04, 14.43], [-11.52, 0.15, 15.13], [-11.52, 4.2, 16.55], [-14.08, 1.99, 17.25], [-14.08, 6.86, 17.49], [-11.52, 1.23, 18.97], [-11.52, 6.1, 19.21], [-14.08, 3.89, 19.91], [-14.08, 7.94, 21.33], [-11.52, 2.05, 22.03], [-11.52, 5.27, 22.27], [-14.08, 2.82, 23.75], [-14.08, 6.04, 23.99], [-11.27, 0.14, 24.8], [-11.48, 4.23, 25.8], [-14.1, 2.03, 26.68], [-14.08, 7.06, 27.16], [-11.67, 1.32, 28.63], [-12.0, 6.52, 29.95], [-14.09, 4.16, 29.06], [-2.56, 0.55, 40.83], [-0.64, 2.57, 40.9], [-0.64, 0.55, 38.99], [-2.56, 2.57, 39.0], [-2.56, 0.55, 37.02], [-0.64, 2.57, 37.03], [-0.64, 0.53, 35.1], [-2.56, 2.58, 35.08], [-2.57, 0.51, 33.16], [-0.64, 2.55, 33.16], [-0.63, 0.54, 31.26], [-2.58, 2.48, 31.32], [-14.08, 0.55, 40.83], [-12.16, 2.57, 40.9], [-12.16, 0.55, 38.99], [-14.08, 2.57, 39.0], [-14.09, 0.55, 37.02], [-12.16, 2.57, 37.03], [-12.17, 0.53, 35.1], [-14.08, 2.57, 35.07], [-14.09, 0.46, 33.14], [-12.16, 2.55, 33.16], [-12.17, 0.54, 31.26], [-14.08, 2.45, 31.31], [-10.24, 0.55, 40.83], [-8.32, 2.57, 40.9], [-8.32, 0.55, 38.99], [-10.24, 2.57, 39.0], [-10.25, 0.55, 37.02], [-8.32, 2.57, 37.03], [-8.32, 0.56, 35.11], [-10.24, 2.57, 35.08], [-10.24, 0.51, 33.16], [-8.32, 2.6, 33.16], [-8.27, 0.65, 31.27], [-10.23, 2.48, 31.33], [-6.4, 0.55, 40.83], [-4.48, 2.57, 40.9], [-4.48, 0.55, 38.99], [-6.4, 2.57, 39.0], [-6.4, 0.55, 37.02], [-4.48, 2.57, 37.03], [-4.48, 0.56, 35.11], [-6.4, 2.59, 35.1], [-6.4, 0.59, 33.19], [-4.49, 2.6, 33.16], [-4.54, 0.64, 31.27], [-6.4, 2.71, 31.28], [-2.56, 4.6, 40.83], [-0.64, 6.62, 40.9], [-0.64, 4.59, 38.99], [-2.56, 6.62, 39.0], [-2.56, 4.6, 37.02], [-0.64, 6.62, 37.03], [-0.63, 4.59, 35.08], [-2.56, 6.61, 35.09], [-2.54, 4.61, 33.14], [-0.65, 6.57, 33.06], [-0.74, 4.46, 31.15], [-2.76, 6.69, 31.13], [-14.08, 4.6, 40.83], [-12.16, 6.62, 40.9], [-12.16, 4.59, 38.99], [-14.08, 6.62, 39.0], [-14.09, 4.6, 37.02], [-12.16, 6.62, 37.03], [-12.18, 4.59, 35.08], [-14.08, 6.59, 35.07], [-14.08, 4.59, 33.02], [-12.16, 6.57, 33.06], [-12.07, 4.46, 31.15], [-14.09, 6.61, 30.98], [-10.24, 4.6, 40.83], [-8.32, 6.62, 40.9], [-8.32, 4.59, 38.99], [-10.24, 6.62, 39.0], [-10.25, 4.6, 37.02], [-8.32, 6.62, 37.03], [-8.33, 4.61, 35.1], [-10.24, 6.61, 35.09], [-10.27, 4.61, 33.14], [-8.28, 6.66, 33.15], [-8.27, 4.64, 31.29], [-10.03, 6.68, 31.12], [-6.4, 4.6, 40.83], [-4.48, 6.62, 40.9], [-4.48, 4.59, 38.99], [-6.4, 6.62, 39.0], [-6.4, 4.6, 37.02], [-4.48, 6.62, 37.03], [-4.48, 4.61, 35.1], [-6.4, 6.63, 35.13], [-6.4, 4.66, 33.18], [-4.52, 6.66, 33.14], [-4.54, 4.65, 31.29], [-6.42, 6.79, 31.01]], "relaxed_positions_A": [[-6.4, 3.73, 7.1], [-8.96, 2.08, 7.88], [-8.97, 7.06, 7.73], [-6.4, 1.16, 9.46], [-6.41, 6.07, 9.52], [-8.96, 4.01, 10.31], [-8.96, 8.0, 11.76], [-6.4, 2.05, 12.47], [-6.4, 5.27, 12.71], [-8.96, 2.82, 14.19], [-8.96, 6.04, 14.43], [-6.4, 0.15, 15.13], [-6.4, 4.2, 16.55], [-8.96, 1.99, 17.25], [-8.96, 6.86, 17.49], [-6.4, 1.23, 18.97], [-6.4, 6.1, 19.21], [-8.96, 3.89, 19.91], [-8.96, 7.94, 21.33], [-6.4, 2.05, 22.03], [-6.4, 5.27, 22.27], [-8.96, 2.82, 23.75], [-8.96, 6.04, 23.99], [-6.4, 0.17, 24.86], [-6.4, 4.4, 26.05], [-9.03, 1.97, 26.76], [-8.71, 7.33, 28.59], [-6.41, 1.85, 28.7], [-6.4, 4.76, 29.92], [-9.74, 4.12, 29.05], [-1.28, 3.73, 7.1], [-3.84, 2.08, 7.88], [-3.85, 7.06, 7.73], [-1.28, 1.16, 9.46], [-1.29, 6.07, 9.52], [-3.84, 4.01, 10.31], [-3.84, 8.0, 11.76], [-1.28, 2.05, 12.47], [-1.28, 5.27, 12.71], [-3.84, 2.82, 14.19], [-3.84, 6.04, 14.43], [-1.28, 0.15, 15.13], [-1.28, 4.2, 16.55], [-3.84, 1.99, 17.25], [-3.84, 6.86, 17.49], [-1.28, 1.23, 18.97], [-1.28, 6.1, 19.21], [-3.84, 3.89, 19.91], [-3.84, 7.94, 21.33], [-1.28, 2.05, 22.03], [-1.28, 5.27, 22.27], [-3.84, 2.82, 23.75], [-3.84, 6.04, 23.99], [-1.52, 0.15, 24.8], [-1.3, 4.26, 25.8], [-3.79, 1.96, 26.76], [-4.11, 7.32, 28.6], [-1.12, 1.33, 28.65], [-0.79, 6.53, 29.97], [-3.07, 4.12, 29.05], [-11.52, 3.73, 7.1], [-14.08, 2.08, 7.88], [-14.09, 7.06, 7.73], [-11.52, 1.16, 9.46], [-11.53, 6.07, 9.52], [-14.08, 4.01, 10.31], [-14.08, 8.0, 11.76], [-11.52, 2.05, 12.47], [-11.52, 5.27, 12.71], [-14.08, 2.82, 14.19], [-14.08, 6.04, 14.43], [-11.52, 0.15, 15.13], [-11.52, 4.2, 16.55], [-14.08, 1.99, 17.25], [-14.08, 6.86, 17.49], [-11.52, 1.23, 18.97], [-11.52, 6.1, 19.21], [-14.08, 3.89, 19.91], [-14.08, 7.94, 21.33], [-11.52, 2.05, 22.03], [-11.52, 5.27, 22.27], [-14.08, 2.82, 23.75], [-14.08, 6.04, 23.99], [-11.28, 0.15, 24.8], [-11.5, 4.26, 25.79], [-14.09, 2.06, 26.68], [-14.08, 7.08, 27.14], [-11.7, 1.34, 28.65], [-12.02, 6.53, 29.98], [-14.09, 4.17, 29.05], [-2.56, 0.54, 40.84], [-0.64, 2.56, 40.92], [-0.64, 0.54, 39.01], [-2.56, 2.56, 39.01], [-2.56, 0.54, 37.03], [-0.64, 2.57, 37.05], [-0.64, 0.52, 35.11], [-2.56, 2.57, 35.1], [-2.55, 0.51, 33.16], [-0.64, 2.54, 33.17], [-0.62, 0.54, 31.25], [-2.58, 2.49, 31.32], [-14.08, 0.54, 40.84], [-12.16, 2.56, 40.92], [-12.16, 0.54, 39.01], [-14.08, 2.56, 39.01], [-14.09, 0.54, 37.03], [-12.16, 2.57, 37.05], [-12.16, 0.52, 35.11], [-14.08, 2.56, 35.08], [-14.08, 0.48, 33.16], [-12.16, 2.54, 33.17], [-12.19, 0.54, 31.25], [-14.08, 2.45, 31.3], [-10.24, 0.54, 40.84], [-8.32, 2.56, 40.92], [-8.32, 0.54, 39.01], [-10.24, 2.56, 39.01], [-10.25, 0.54, 37.03], [-8.32, 2.57, 37.05], [-8.32, 0.55, 35.11], [-10.25, 2.57, 35.1], [-10.25, 0.51, 33.17], [-8.33, 2.6, 33.16], [-8.27, 0.63, 31.27], [-10.23, 2.49, 31.32], [-6.4, 0.54, 40.84], [-4.48, 2.56, 40.92], [-4.48, 0.54, 39.01], [-6.4, 2.56, 39.01], [-6.4, 0.54, 37.03], [-4.48, 2.57, 37.05], [-4.49, 0.55, 35.11], [-6.4, 2.58, 35.1], [-6.4, 0.58, 33.21], [-4.47, 2.6, 33.16], [-4.54, 0.63, 31.27], [-6.4, 2.7, 31.29], [-2.56, 4.59, 40.84], [-0.64, 6.61, 40.92], [-0.64, 4.59, 39.01], [-2.56, 6.61, 39.01], [-2.56, 4.59, 37.03], [-0.64, 6.61, 37.05], [-0.63, 4.59, 35.08], [-2.57, 6.61, 35.09], [-2.52, 4.59, 33.17], [-0.64, 6.57, 33.08], [-0.73, 4.46, 31.16], [-2.73, 6.64, 31.17], [-14.08, 4.59, 40.84], [-12.16, 6.61, 40.92], [-12.16, 4.59, 39.01], [-14.08, 6.61, 39.01], [-14.09, 4.59, 37.03], [-12.16, 6.61, 37.05], [-12.18, 4.59, 35.08], [-14.08, 6.58, 35.06], [-14.08, 4.56, 33.03], [-12.17, 6.57, 33.08], [-12.07, 4.46, 31.15], [-14.08, 6.58, 31.03], [-10.24, 4.59, 40.84], [-8.32, 6.61, 40.92], [-8.32, 4.59, 39.01], [-10.24, 6.61, 39.01], [-10.25, 4.59, 37.03], [-8.32, 6.61, 37.05], [-8.33, 4.6, 35.1], [-10.24, 6.61, 35.09], [-10.28, 4.59, 33.17], [-8.28, 6.65, 33.14], [-8.29, 4.65, 31.29], [-10.07, 6.64, 31.17], [-6.4, 4.59, 40.84], [-4.48, 6.61, 40.92], [-4.48, 4.59, 39.01], [-6.4, 6.61, 39.01], [-6.4, 4.59, 37.03], [-4.48, 6.61, 37.05], [-4.48, 4.6, 35.1], [-6.4, 6.63, 35.12], [-6.4, 4.63, 33.19], [-4.52, 6.65, 33.14], [-4.52, 4.65, 31.29], [-6.41, 6.79, 31.02]], "largest_force_eV_per_A": 0.025}, "notes_on_the_results": {"warnings": ["The joined cell has rearranged, moving an atom of Si in Sr₂Si by 1.8 Å, and another search could end elsewhere."]}, "run_times": ["structure search with the learned potential PET-MAD and D3 (186 atoms): 432 s on 16 vCPUs (AMD EPYC).", "r²SCAN+rVV10 potentials and edges of a bulk crystal in our DFT code (12 atoms): 6 s on 16 vCPUs (AMD EPYC).", "HSE06 band edges of a bulk crystal in our DFT code (12 atoms): 10 s on 16 vCPUs (AMD EPYC).", "r²SCAN+rVV10 relaxation of a slab in our DFT code, 5 runs (90 to 186 atoms): 116 to 2,194 s each on 16 vCPUs (Intel Xeon).", "r²SCAN+rVV10 single point of a slab in our DFT code, 2 runs (186 atoms): 225 to 282 s each on 60 vCPUs (AMD EPYC, Intel Xeon).", "r²SCAN+rVV10 single point of a slab in our DFT code, 3 runs (90 to 96 atoms): 53 to 171 s each on 16 vCPUs (Intel Xeon)."]}